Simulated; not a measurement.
{"reaction": "Cu(acac)2 + OH → Cu(CH3C(O)CHC(CH2)O)(acac) + H2O", "what": "Abstraction in the gas: OH takes H from C.", "abbreviations": {"acac": "acetylacetonate, C5H7O2"}, "about": "One reaction of two uncharged molecules in the gas. The first is a precursor for atomic layer or chemical vapour deposition, a fragment of one or the product of its earlier exchanges, and the other a co-reactant, etchant, by-product or radical that it may meet. Such reactions run where doses overlap, and are only analogues of those on a surface. The reaction was listed by rule, so the same pair may react faster in another way, and its molecules may never have been made. Each is taken as a monomer, though some, such as BH3 and many of Al's, dimerise. Formulas show which atoms are joined, and no multiple bonds.", "method": {"program": "PySCF 2.15.1, in Gaussian basis sets with density fitting. Elements beyond Kr have scalar-relativistic core potentials, and lighter ones no relativity.", "search": "The learned potential OrbMol-v2 searched each molecule's shapes, conformers and spins. It sought the path from random guesses with the bonds half made, and by drawing the free molecules together, and followed each saddle down on both sides. Isomers of one complex are taken to interconvert freely.", "structures": "The lowest few forms of each molecule and the lowest path's saddles were relaxed in ωB97X-D3(BJ), in def2-TZVP with def2-SVP on C and H. So were that path's intermediates, and the reactants' complex and the deepest one where the potential binds them by over 34 kJ/mol, in one whole spin. That functional also gave the harmonic vibrations (by finite differences), the dipoles, the Mayer bond orders and the Hirshfeld charges, whose free atoms are spherical, spin-restricted Hartree–Fock ones.", "energies": "Single points on those structures in def2-TZVPD, with no counterpoise correction. ωB97M-V is the main method, and each molecule has the spin that is lowest in it. Open shells are unrestricted, and so is a singlet saddle, pair's complex or molecule with a partly filled d shell, where ωB97X-D3(BJ) finds that lower. Those states were tested for stability only in that functional, from which the others start. The d⁰ molecules of Cr, Ru and Os were tested too, unless a doubt says otherwise, but are taken as open shells only where all four functionals prefer that by 8 kJ/mol or more, since exact exchange favours it. Other singlet molecules are restricted and untested. r²SCAN has no exact exchange, and usually puts barriers too low. Spin–orbit coupling is left out, but for the levels of free O, OH and halogen atoms, which are from separate first-order PBE0 runs in our DFT code.", "thermal_terms": "Ideal gases at 1 bar, of rigid rotors with unscaled harmonic vibrations, each in one conformer. The entropy of modes under about 100 cm⁻¹ is damped by Grimme's formula. All the methods share these terms.", "rates": "Transition-state theory from the free reactants over each saddle, with Eckart's tunnelling. That is in series with their meeting, as hard spheres 5 Å across, and with the products' parting, by detailed balance with such a meeting (or for a single product, with its falling apart at kT/h). They're forward rates, in the limit of high pressure, with any complex in a steady state. An error of 10 kJ/mol changes one eightfold at 300 °C. The shared entropies' error can be tenfold too, and isn't in the spread."}, "known_errors": ["Against measurements on small molecules, ωB97M-V missed three of our five marks. Its reaction enthalpies are off by 7 kJ/mol on average (8%) in 27 cases with no transition metal, which passed, and by 20 (24%) in 14 with one, which missed. Its 16 rates of abstraction are off threefold on average, which passed. Its 12 other rates are off twentyfold, and their changes between like cases by 106%, which missed. The worst are its only two of transition metals: Ti(NMe2)4 with NH3 is ten million times too slow, for no known reason, and Fe(CO)4 with H2, which changes spin, 20,000 times too fast. Its 20 activation energies are off by 7 kJ/mol (42%), which missed. In that order CCSD(T), which lacks that Ti case, is off by 6%, 16%, elevenfold, eightfold and 21%. Four more cases have no calculated rate. Nearly all the rates are of silanes and germanes, and none is of Mo, W, Ru, Rh or Ir, nor of an exchange between centres, a silylation, an addition to an oxo or a transfer of O.", "In 47 random cases with a rate, most of them small, a separate search from other random starts gave one over ten times higher in 1 (2%), by 300,000 times, and over ten times lower in 2.", "DFT refines only the potential's lowest saddle for a stage, unless that fails. "], "molecules": {"Cu(acac)2": {"spin": "doublet", "reacting_bonds": ["C–H 1.10 Å, order 0.95"], "charges_e": ["Cu +0.65", "C -0.11"], "dipole_D": 0.0, "symmetry_number": 4}, "OH": {"spin": "doublet", "dipole_D": 1.75, "symmetry_number": 1}, "Cu(CH3C(O)CHC(CH2)O)(acac)": {"spin": "triplet", "other_spins_over_it_kJ_mol": {"singlet, as one determinant that mixes spins (⟨S²⟩ is 1.02 in ωB97M-V), so the pure spin's gap can be twice this": {"ωB97M-V": 1.7, "PW6B95-D3(BJ)": 2.4, "PBE0-D3(BJ)": 1.9, "r²SCAN-D4": 2.9}}, "charges_e": ["Cu +0.65"], "dipole_D": 0.5, "symmetry_number": 1}, "H2O": {"spin": "singlet", "reacting_bonds": ["O–H 0.96 Å, order 1.00"], "dipole_D": 2.05, "symmetry_number": 2}}, "reaction_enthalpy_at_298_K_kJ_mol": {"ωB97M-V": -93.7, "PW6B95-D3(BJ)": -98.3, "PBE0-D3(BJ)": -97.8, "r²SCAN-D4": -106.0, "range": "12.3 kJ/mol, 12% of their mean size", "signs": "agree"}, "of_which_zero_point_kJ_mol": -1.3, "reaction_entropy_at_298_K_J_mol_K": 11.0, "ωB97M-V_reaction_free_energy_at_1_bar_kJ_mol": {"100 °C": -98.0, "200 °C": -99.5, "300 °C": -101.1, "400 °C": -102.7}, "paths": [{"whole_spin": "triplet", "tries": 224, "path": "The lowest found. A lower one may exist.", "stages": [{"saddle_between": "the reactants' complex and the products' complex, by descents on the potential, whose saddle is like this one", "imaginary_mode_cm-1": "1431i", "enthalpy_over_the_free_reactants_at_298_K_kJ_mol": {"ωB97M-V": -6.3, "PW6B95-D3(BJ)": -16.0, "PBE0-D3(BJ)": -21.8, "r²SCAN-D4": -35.2, "range": "28.9 kJ/mol, 146% of their mean size", "signs": "agree"}, "of_which_zero_point_kJ_mol": -5.3, "entropy_at_298_K_J_mol_K": -132.9, "parting": ["C–H 1.24 Å, order 0.64"], "forming": ["O–H 1.28 Å, order 0.41"], "other_bonds_between_the_two": ["C–O 2.48 Å, order 0.14"], "charge_on_the_first_reactants_atoms_e": 0.11, "spin_on_them": 1.4, "structure_Å": "Cu 0.00 0.00 0.00; C 1.94 -1.11 3.58; H 2.96 -1.17 3.16; H 1.86 -0.13 4.08; H 1.79 -1.91 4.31; C 0.94 -1.15 2.44; O 1.08 -0.23 1.57; C -0.03 -2.16 2.42; H -0.04 -2.89 3.23; C -0.99 -2.29 1.40; C -2.01 -3.40 1.46; H -1.88 -4.04 2.35; H -1.91 -4.02 0.55; H -3.02 -2.97 1.45; O -1.10 -1.52 0.39; C -1.43 0.79 -3.90; H -2.50 0.85 -3.67; H -1.24 -0.23 -4.29; H -1.17 1.53 -4.67; C -0.64 0.98 -2.62; O -0.88 0.13 -1.71; C 0.27 2.05 -2.52; H 0.40 2.70 -3.38; C 1.00 2.32 -1.36; C 1.92 3.50 -1.31; H 1.61 4.23 -0.55; H 2.14 3.97 -2.28; H 2.98 3.07 -0.86; O 0.96 1.64 -0.28; O 3.79 2.39 -0.13; H 3.10 1.85 0.32"}], "lowest_complexes_found": [{"what": "the products' complex", "enthalpy_over_the_free_reactants_at_298_K_kJ_mol": {"ωB97M-V": -122.7, "PW6B95-D3(BJ)": -125.8, "PBE0-D3(BJ)": -127.3, "r²SCAN-D4": -135.5, "range": "12.8 kJ/mol, 10% of their mean size", "signs": "agree"}, "entropy_at_298_K_J_mol_K": -109.9, "parting": ["C–H 2.89 Å, order 0.00"], "forming": ["O–H 0.97 Å, order 1.01"], "charge_on_the_first_reactants_atoms_e": 0.22, "spin_on_them": 2.0}, {"what": "the reactants' complex", "enthalpy_over_the_free_reactants_at_298_K_kJ_mol": {"ωB97M-V": -55.2, "PW6B95-D3(BJ)": -56.0, "PBE0-D3(BJ)": -50.5, "r²SCAN-D4": -65.4, "range": "14.9 kJ/mol, 26% of their mean size", "signs": "agree"}, "entropy_at_298_K_J_mol_K": -127.9, "parting": ["C–H 1.10 Å, order 0.95"], "forming": ["O–H 3.69 Å, order 0.00"], "other_bonds_between_the_two": ["Cu–O 1.93 Å, order 0.62", "C–O 2.23 Å, order 0.32"], "charge_on_the_first_reactants_atoms_e": 0.25, "spin_on_them": 1.62}]}], "rates": {"°C": [100, 200, 300, 400], "log10_rate_constant_cm3_per_molecule_and_s": {"ωB97M-V": [-12.5, -12.5, -12.5, -12.5], "PW6B95-D3(BJ)": [-11.2, -11.5, -11.7, -11.8], "PBE0-D3(BJ)": [-10.4, -10.8, -11.1, -11.3], "r²SCAN-D4": [-9.3, -9.6, -10.0, -10.3], "range": [3.2, 2.9, 2.5, 2.2]}, "ωB97M-V_log10_chance_per_collision": [-3.3, -3.3, -3.4, -3.4], "ωB97M-V_limited_at_300_°C_by": "a saddle", "ωB97M-V_tunnelling_factor_at_the_highest_saddle": [1.0, 1.0, 1.0, 1.0]}, "run_times": ["search over shapes, conformers and spins, with the learned potential OrbMol-v2, 2 runs (28 to 29 atoms): 70 to 110 s each on 16 vCPUs (AMD EPYC, Intel Xeon).", "ωB97X-D3(BJ) relaxations and vibrations, and single points in four functionals, in PySCF, 2 runs (28 to 29 atoms): 5,651 to 11,018 s each on 16 vCPUs (AMD EPYC).", "search over shapes, conformers and spins, with the learned potential OrbMol-v2, 2 runs (2 to 3 atoms): 9 to 13 s each on 4 vCPUs (Intel Xeon).", "ωB97X-D3(BJ) relaxations and vibrations, and single points in four functionals, in PySCF, 2 runs (2 to 3 atoms): 7 to 18 s each on 4 vCPUs (AMD EPYC).", "search for a reaction's path, with the learned potential OrbMol-v2, 2 runs (31 atoms): 794 to 883 s each on 16 vCPUs (AMD EPYC).", "ωB97X-D3(BJ) saddle search and vibrations, and single points in four functionals, in PySCF (31 atoms): 10,006 s on 16 vCPUs (AMD EPYC).", "ωB97X-D3(BJ) relaxation of a complex, its vibrations, and single points in four functionals, in PySCF, 2 runs (31 atoms): 8,957 to 10,336 s each on 16 vCPUs (AMD EPYC)."]}